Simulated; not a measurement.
{"film": "amorphous In–Ge oxide (In:Ge = 5:1)", "defect": "one H in an oxygen vacancy", "series": "Single H atoms in oxygen vacancies in amorphous In–Ge oxide (In:Ge = 5:1), from site to site", "method": "Plane-wave PAW DFT in our DFT code, at the one k-point (¼, ¼, ¼) and at the film's own fixed lattice. r²SCAN found the structures, with the middle of a smooth cutoff at 330 eV in the searches and then at 540 eV. HSE06, DD-PBE0 and HISS are single points at those structures, at 510 eV. DD-PBE0 has 1/ε∞ = 0.26 of exact exchange, by the film's calculated ε∞, and HISS is a double range-separated hybrid. An even number of electrons was relaxed without spin, and then tested for a lower magnetic state in r²SCAN, but in the hybrids only at saddles with a narrow gap. \"HSE06, relaxed\" is no single point, but has each structure converged again in HSE06. At each charge DFT relaxed starting structures about the site, and for a full shell that stayed there a learned potential proposed more. The lowest form at the site was taken, which needn't be the lowest in the cell. Where hops were searched, it then settled, step by step, into any lower minimum that it reaches with its electrons kept, either over less than 0.2 eV or, if that minimum is no hop away, by a way no higher than its lowest hop. Values are for the settled form unless they say otherwise. Only forms with the H on metal were searched, and a hydroxyl beside trapped electrons may lie lower, as one did by 1.1 eV in r²SCAN in a cell of amorphous SnO₂. Further electrons count as the defect's if a metal within 4.2 Å of the H has a good share of them, so their trap may be a new bond beside it. Some starts at −1 moved metals, an O or the H by 1 to 3 Å to make room for one, and how fast such a form arises is unknown. The learned potential followed up only the first round of those starts, and only where that gave a new or lower form. A hop moves an O or H by over 1.5 Å to another site, or changes what an H is bonded to. It keeps any trapped electrons at every minimum and saddle on its way, and in r²SCAN has a barrier back of at least 0.15 eV. Its barrier is r²SCAN's highest saddle over the start, with no zero-point energy or correction for images. Where it has several, those within 0.1 eV of that one were tested too, and some lower ones, as where its prefactor is large. Its rate adds the waiting time over any of them that lengthens the wait by a quarter or more in some method. An untested one may still be the slowest. A rate is along that one way, and counts no time in any minimum but the start. A hop's end may fall further. A single hop may be undone, so these aren't the activation energies of diffusion. Climbing-image nudged elastic bands (NEBs) ran towards the likeliest neighbouring minima. A saddle was sought at each hump, and any that converged was relaxed down both sides, until saddles, or NEBs with no hump, joined the two ends, or a few rounds had run. The lowest hops found are given, with each sort of end in turn. Rates are from harmonic transition-state theory with quantum modes and no thermal expansion, times Skodje and Truhlar's tunnelling factor for a parabolic barrier. A prefactor is one saddle's rate divided by exp(−barrier/kT), so it includes the zero-point energy, which the barrier leaves out. Every method's rate has r²SCAN's prefactor, in which any other mode within 15 cm⁻¹ of zero counts as 15. The modes are the whole cell's, at the lower cutoff. Structures and charges are r²SCAN's. A metal counts as bonded to O and to H within 2.65 and 2.45 Å for In and 2.35 and 2.1 Å for Ge. A bond to O is broken or made if it passes that by 0.15 Å on both sides. Coordinates are in Å from the O, the vacant site, the H or the middle of two H.", "film's_making": "The film is modelled by 6 cubic and periodic cells of 155 atoms, with no surface and no hydrogen of their own. They're fully oxidised (In at +3, Ge at +4), so no cation dopes them, and they have no carriers. A learned potential cooled each from a melt, at 30 K/ps from 1,900 to 700 K, at no pressure. Its cations began mixed at random, and cells so small can't show whether they would separate. 1 more of this film's cells was dropped for beginning to crystallise. r²SCAN relaxed the cells to zero pressure, though a cube keeps a shear stress, mostly of 1 to 2 GPa, and aged them: it put a vacancy (neutral, and +2) or a proton at each O, or a hydride beside each metal atom, relaxed, undid that and relaxed again, and kept forms that were over 0.04 eV lower with no O–O or metal–metal bond. A wider search can still find lower ones. A sputtered or ALD film isn't made so, and its structure may differ.", "known_errors": "A random sample of defects was repeated, across some tens of amorphous oxides of In or Sn with various other cations. At the same structures, 55 r²SCAN barriers differed in VASP by 0.04 eV (root mean square; 5% of their mean). Against the RPA at the same structures, 227 barriers differed by 14% of their mean in r²SCAN, 8% in HSE06, 7% in DD-PBE0 and 18% in HISS (root mean squares). On average r²SCAN's were 7% lower, and HISS's 7% higher. The following tests are of the same methods in amorphous In–Ga–Zn oxides, and not in this film. At 34 sites r²SCAN's search was repeated with twice the effort and another seed. Of their 50 lowest barriers, 37 stayed within 0.05 eV. The rest moved by a median of 24%, and three several-fold, mostly as the defect began in another form. At the full cutoff and with opposite finite differences, 12 hops' r²SCAN prefactors moved by 0.08 of a decade (root mean square; 20%), but the harmonic approximation itself wasn't tested. Converged again in cells eight times as large, in r²SCAN at the lower cutoff, 61 barriers moved by 0.10 eV (root mean square; 12% of their mean), and most where the defect rearranges the film widely. Nine more had saddles whose filled level lay over r²SCAN's conduction edge or within 0.3 eV of it, and at least four of those ionised. Even with their electrons kept at the defect, the nine fell by 25% on average (17% in HSE06 at those structures), and two by over 75%.", "lab_check": "Nothing that this method gives for defects in this film has been checked against measurements. Against six measured amorphous oxides with Sn or Mg, HSE06's gaps were on average 31% too narrow, and HISS's and DD-PBE0's 12 and 15% off (root mean squares). What follows is of the same method in oxides of In, Ga and Zn alone. We found no measured barrier or rate that is known to be this defect's, so these values are unchecked. Models of films' anneals and transistors' drift that were built on like calculations have missed their tests against measurements.", "cell": {"atoms": "In50 Ge10 O95", "side_Å": 12.67, "film's_density_g/cm³": 6.45}, "site": "cell 4, site 140 (In4), an O that was chosen at random, apart from its cell's others", "charges": [{"charge": "+1", "start": {"vacant_O_site_in_the_perfect_film": {"its_metals_(and_how_many_O_each_has)": "In at 2.18 Å (5 O), In at 2.19 Å (6 O), In at 2.21 Å (5 O), In at 2.36 Å (5 O)", "Bader_charge_e": -1.29, "electron's_potential_energy_over_the_mean_at_O_eV": -0.15}, "hydrogen_is": "H on metal", "hydrogen": [{"nearest_O_Å": 2.582, "its_metals": "In at 1.94 Å (4 O), In at 1.98 Å (4 O)", "Bader_charge_e": -0.44}]}, "search": "36 relaxations at neighbouring places, 24 NEBs and 25 saddles", "ionising": "It can give electrons to the conduction band, as it becomes a hydroxyl. In r²SCAN the lowest such way found has its top 0.82 eV over the start. That is only an upper bound, and has no rate, since the band lies well over its true edge at this k-point. That way is lower than any hop that was found at this charge, so in r²SCAN it would probably ionise first.", "hops": [{"hop": "from H on metal to a hydroxyl", "saddles_on_the_way": 2, "H_moves_Å": [3.66], "film's_change": {"furthest_move": "O by 1.14 Å", "move_over_0.5_Å": "7 O and 2 In", "bonds_broken": "4 In–O", "bonds_made": "6 In–O and 1 Ge–O"}, "saddle": {"its_unstable_mode_moves_most": "H", "hydrogen": [{"nearest_O_Å": 1.479, "its_metals": "In at 1.99 Å (4 O), In at 2.41 Å (4 O)", "Bader_charge_e": -0.1}], "atoms_within_3.5_Å_of_the_moving_H_xyz": "H 0.00 0.00 0.00; O -1.43 0.02 -0.37; In 1.53 -1.09 -0.64; In 1.66 1.63 0.66; In -0.97 1.62 -1.59; O 0.09 0.03 -2.60; O -0.06 2.63 -0.08; In -2.21 -0.31 1.75; In -1.32 -1.54 -1.99; O 0.05 -2.70 -1.01; O 3.09 0.06 0.62; O -2.51 -2.16 0.77; O 2.31 -2.51 0.71", "imaginary_wavenumber_cm⁻¹": 1188}, "end": {"hydrogen_is": "a hydroxyl", "hydrogen": [{"nearest_O_Å": 0.978, "next_O_Å": 1.82, "between_those_O_Å": 2.79, "nearest_O's_metals": "In at 2.08 Å (4 O), In at 2.12 Å (5 O)", "Bader_charge_e": 0.61}], "trapped_electrons": {"of_the_highest_filled_level": "In with 5 O has 20% (and gains 0.63 e), In with 4 O has 13% (and gains 0.38 e)", "closest_of_those_metals": "In–In at 2.92 Å, against 3.22 in the perfect film"}}, "end_over_the_start_eV": {"r²SCAN": -0.56, "HSE06": -0.7, "DD-PBE0": -0.69, "HISS": -0.58, "HSE06, relaxed": -0.7}, "barrier_eV": {"r²SCAN": 0.9, "HSE06": 0.81, "DD-PBE0": 0.82, "HISS": 0.88, "HSE06, relaxed": 0.84}, "barrier's_range_across_methods": {"eV": 0.09, "percent_of_their_mean": 11}, "zero-point_change_eV": 0.0, "rates": {"100 °C": {"prefactor_THz": 2.0, "log10_of_the_rate_per_second": {"r²SCAN": 0.1, "HSE06": 1.3, "DD-PBE0": 1.2, "HISS": 0.5, "HSE06, relaxed": 1.0}, "range_in_decades": 1.2, "H's_rate_over_D's": 2.8}, "250 °C": {"prefactor_THz": 1.1, "log10_of_the_rate_per_second": {"r²SCAN": 3.3, "HSE06": 4.2, "DD-PBE0": 4.1, "HISS": 3.6, "HSE06, relaxed": 4.0}, "range_in_decades": 0.9, "H's_rate_over_D's": 1.9}, "400 °C": {"prefactor_THz": 0.84, "log10_of_the_rate_per_second": {"r²SCAN": 5.2, "HSE06": 5.8, "DD-PBE0": 5.8, "HISS": 5.4, "HSE06, relaxed": 5.7}, "range_in_decades": 0.7, "H's_rate_over_D's": 1.6}}}, {"hop": "H moves among the metals", "saddles_on_the_way": 1, "H_moves_Å": [3.99], "film's_change": {"furthest_move": "O by 1.47 Å", "move_over_0.5_Å": "1 O", "bonds_broken": "1 In–O", "bonds_made": "1 In–O"}, "saddle": {"its_unstable_mode_moves_most": "H", "hydrogen": [{"nearest_O_Å": 2.381, "its_metals": "In at 1.82 Å (4 O), In at 2.36 Å (4 O)", "Bader_charge_e": -0.38}], "atoms_within_3.5_Å_of_the_moving_H_xyz": "H 0.00 0.00 0.00; In -1.39 1.05 0.51; In -0.04 -2.34 -0.34; O 0.61 -1.74 1.51; O -1.80 0.78 -1.59; O -0.72 0.97 2.54; O 0.44 -1.51 -2.34; In 2.05 -0.04 -2.07; O 2.80 -1.34 -0.55; In -0.43 -1.00 3.10; O 2.53 0.34 2.13; O 0.77 1.26 -3.02; O -2.18 -1.89 1.81; O 3.17 1.29 -0.74", "imaginary_wavenumber_cm⁻¹": 276}, "end": {"hydrogen_is": "H on metal", "hydrogen": [{"nearest_O_Å": 2.512, "its_metals": "In at 1.89 Å (5 O), In at 2.04 Å (5 O)", "Bader_charge_e": -0.43}]}, "end_over_the_start_eV": {"r²SCAN": 0.63, "HSE06": 0.52, "DD-PBE0": 0.52, "HISS": 0.47, "HSE06, relaxed": 0.51}, "barrier_eV": {"r²SCAN": 1.5, "HSE06": 1.46, "DD-PBE0": 1.46, "HISS": 1.46, "HSE06, relaxed": 1.46}, "barrier's_range_across_methods": {"eV": 0.04, "percent_of_their_mean": 3}, "zero-point_change_eV": 0.0, "rates": {"100 °C": {"prefactor_THz": 3.3, "log10_of_the_rate_per_second": {"r²SCAN": -7.7, "HSE06": -7.2, "DD-PBE0": -7.2, "HISS": -7.2, "HSE06, relaxed": -7.2}, "range_in_decades": 0.5, "H's_rate_over_D's": 1.3}, "250 °C": {"prefactor_THz": 3.4, "log10_of_the_rate_per_second": {"r²SCAN": -1.9, "HSE06": -1.5, "DD-PBE0": -1.5, "HISS": -1.5, "HSE06, relaxed": -1.6}, "range_in_decades": 0.4, "H's_rate_over_D's": 1.3}, "400 °C": {"prefactor_THz": 3.5, "log10_of_the_rate_per_second": {"r²SCAN": 1.3, "HSE06": 1.6, "DD-PBE0": 1.6, "HISS": 1.6, "HSE06, relaxed": 1.6}, "range_in_decades": 0.3, "H's_rate_over_D's": 1.3}}}, {"hop": "from H on metal to a hydroxyl", "saddles_on_the_way": 1, "H_moves_Å": [1.97], "film's_change": {"furthest_move": "In by 1.24 Å", "move_over_0.5_Å": "4 In, 7 O and 1 Ge", "bonds_broken": "8 In–O", "bonds_made": "9 In–O and 1 Ge–O"}, "saddle": {"its_unstable_mode_moves_most": "H", "hydrogen": [{"nearest_O_Å": 1.54, "its_metals": "In at 1.79 Å (3 O)", "Bader_charge_e": -0.06}], "atoms_within_3.5_Å_of_the_moving_H_xyz": "H 0.00 0.00 0.00; O -0.78 1.03 -0.84; In 1.75 -0.22 0.27; In -0.66 0.06 -2.59; O -2.53 0.13 1.46; O 2.29 0.99 -1.64; In -1.95 -1.83 1.34; In -0.06 3.00 -0.86; O 2.37 1.18 1.74; In -3.13 1.40 -0.03", "imaginary_wavenumber_cm⁻¹": 923}, "end": {"hydrogen_is": "a hydroxyl", "hydrogen": [{"nearest_O_Å": 0.977, "next_O_Å": 2.62, "between_those_O_Å": 3.01, "nearest_O's_metals": "In at 2.08 Å (5 O), In at 2.13 Å (5 O)", "Bader_charge_e": 0.55}], "trapped_electrons": {"of_the_highest_filled_level": "In with 3 O has 28% (and gains 0.93 e), In with 4 O has 5% (and gains 0.15 e)", "closest_of_those_metals": "In–In at 3.32 Å, against 3.80 in the perfect film"}}, "end_over_the_start_eV": {"r²SCAN": 0.5, "HSE06": 0.54, "DD-PBE0": 0.57, "HISS": 0.89, "HSE06, relaxed": 0.55}, "barrier_eV": {"r²SCAN": 1.5, "HSE06": 1.61, "DD-PBE0": 1.63, "HISS": 1.91, "HSE06, relaxed": 1.6}, "barrier's_range_across_methods": {"eV": 0.41, "percent_of_their_mean": 25}, "zero-point_change_eV": -0.08, "rates": {"100 °C": {"prefactor_THz": 2700.0, "log10_of_the_rate_per_second": {"r²SCAN": -4.8, "HSE06": -6.3, "DD-PBE0": -6.6, "HISS": -10.3, "HSE06, relaxed": -6.2}, "range_in_decades": 5.5, "H's_rate_over_D's": 2.0}, "250 °C": {"prefactor_THz": 1500.0, "log10_of_the_rate_per_second": {"r²SCAN": 0.8, "HSE06": -0.3, "DD-PBE0": -0.6, "HISS": -3.2, "HSE06, relaxed": -0.3}, "range_in_decades": 3.9, "H's_rate_over_D's": 1.7}, "400 °C": {"prefactor_THz": 1200.0, "log10_of_the_rate_per_second": {"r²SCAN": 3.9, "HSE06": 3.0, "DD-PBE0": 2.9, "HISS": 0.8, "HSE06, relaxed": 3.1}, "range_in_decades": 3.1, "H's_rate_over_D's": 1.5}}, "notes": ["Its prefactor is unusually large, as the modes are much softer at the saddle. The harmonic rate may be too high."]}]}], "note_on_the_runs": "A run of rough relaxations has up to four, with the time of all and the steps of the longest.", "run_times": ["rough r²SCAN relaxations of a search, in our DFT code, 9 runs (155 atoms): 434 to 2,446 s each on 4 vCPUs (AMD EPYC, Intel Xeon).", "rough r²SCAN bands, with their saddles and descents, in our DFT code, 24 runs (155 atoms): 188 to 11,114 s each on 4 vCPUs (AMD EPYC, Intel Xeon).", "r²SCAN saddle search and single point, in our DFT code, 4 runs (155 atoms): 358 to 390 s each on 8 vCPUs (AMD EPYC, Intel Xeon).", "single points in HSE06, DD-PBE0, HISS, with the search for lower states, in our DFT code, 6 runs (155 atoms): 37 to 50 s each on one H100.", "HSE06 saddle search and single point, in our DFT code, 3 runs (155 atoms): 29 to 34 s each on one H100.", "r²SCAN relaxation and single point, in our DFT code, 3 runs (155 atoms): 186 to 612 s each on 8 vCPUs (AMD EPYC, Intel Xeon).", "HSE06 relaxation and single point, in our DFT code, 3 runs (155 atoms): 26 to 39 s each on one H100.", "the whole cell's rough r²SCAN force constants, by finite differences, in our DFT code, 4 runs (155 atoms): 142 to 219 s each on one H100."]}